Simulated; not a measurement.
{"material": "amorphous Al₆₈Si₂₇Y₅ oxide", "family": "silicate, aluminate and oxynitride glasses", "design": {"Al": 68, "Mg": 0, "Sr": 0, "La": 0, "Y": 5, "Sc": 0, "Ta": 0, "Ti": 0, "nitrogen": 0}, "nominal_atomic_percent": {"Al": 25.81, "Si": 10.25, "Y": 1.9, "O": 62.05}, "method": "One small cell of this glass, which a learned potential quenched from the melt. r²SCAN in the DFT code relaxed the atoms without spin, in a cell whose volume the potential had set, and HSE06 was run on the result. A gap lies between a cell's highest filled and lowest empty levels at Γ, so tail and defect states count. The formation energy is from the elements' crystals and O₂ and N₂ molecules, with no correction. The quench is many orders of magnitude faster than any real melt's, and the glass has no hydrogen or pores, so a deposited film may be denser or lighter. This composition may crystallise or unmix when it is really melted.", "check_against_measurements": "None of these values has been checked against measurements.", "atoms_in_the_cell": {"Al": 20, "O": 49, "Si": 8, "Y": 2}, "shows_crystalline_order": false, "formation_energy_ev_per_atom": -3.097, "r2scan_gap_ev": 4.453, "hse06_gap_ev": 5.54, "relaxation": {"converged": true, "steps": 6, "energy_change_ev": -0.083, "largest_force_left_ev_per_angstrom": 0.035}, "structure_from_the_learned_potential": {"cubic_cell_side_angstrom": 9.969, "positions_angstrom": {"Al": [[4.499, 0.125, 9.319], [4.919, 9.68, 2.04], [8.982, 8.488, 6.471], [7.178, 6.667, 5.708], [7.078, 6.66, 9.589], [6.594, 1.77, 4.117], [0.497, 6.269, 6.616], [8.615, 1.555, 6.411], [9.088, 2.708, 3.773], [9.453, 8.115, 0.655], [3.197, 9.046, 4.98], [1.493, 1.057, 4.829], [4.067, 4.474, 2.073], [1.659, 3.692, 2.094], [2.959, 2.529, 7.292], [4.875, 3.168, 9.076], [1.692, 0.362, 1.525], [6.121, 4.475, 4.392], [3.894, 2.004, 4.017], [4.363, 5.239, 6.478]], "O": [[0.932, 5.329, 8.027], [7.532, 3.406, 4.103], [8.114, 8.161, 9.444], [1.406, 2.268, 8.213], [5.34, 0.993, 3.174], [8.998, 0.168, 7.445], [7.079, 6.536, 3.998], [8.787, 6.606, 6.245], [1.345, 2.026, 0.955], [6.99, 0.936, 5.728], [7.165, 6.451, 1.333], [5.431, 7.073, 9.145], [8.276, 3.062, 7.167], [3.765, 6.701, 7.149], [1.886, 9.744, 5.997], [3.213, 3.007, 2.706], [0.331, 6.639, 0.428], [5.253, 2.937, 4.661], [4.097, 3.878, 7.572], [3.912, 1.664, 8.622], [9.121, 2.836, 9.567], [5.932, 0.05, 8.0], [3.378, 9.955, 1.115], [9.868, 1.894, 5.195], [7.068, 8.33, 6.374], [0.689, 0.389, 3.084], [5.427, 5.241, 2.861], [1.386, 4.269, 0.277], [3.701, 5.113, 4.895], [4.405, 4.045, 0.47], [6.083, 5.321, 6.004], [4.754, 9.386, 5.666], [9.138, 9.114, 4.82], [3.471, 8.815, 8.637], [7.666, 5.149, 8.856], [2.826, 6.443, 9.6], [5.354, 8.042, 2.544], [2.719, 2.258, 5.575], [0.63, 9.481, 0.302], [0.198, 3.581, 2.88], [1.214, 5.816, 5.106], [2.499, 5.352, 2.615], [0.532, 7.933, 7.284], [2.895, 7.576, 4.143], [8.192, 1.149, 3.287], [8.777, 8.763, 2.139], [2.967, 0.47, 3.845], [5.807, 0.106, 0.552], [6.585, 2.695, 9.1]], "Si": [[0.788, 2.826, 9.618], [1.337, 5.796, 9.504], [6.266, 6.727, 2.607], [9.136, 9.729, 3.351], [7.898, 3.59, 8.63], [3.922, 7.217, 8.652], [2.528, 6.008, 4.203], [6.095, 9.659, 6.445]], "Y": [[1.4, 9.647, 8.123], [7.602, 0.375, 9.421]]}}, "structure_relaxed_by_dft": {"cubic_cell_side_angstrom": 9.969, "positions_angstrom": {"Al": [[4.494, 0.143, 9.338], [4.918, 9.669, 2.047], [8.963, 8.475, 6.477], [7.147, 6.678, 5.707], [7.079, 6.649, 9.604], [6.603, 1.771, 4.11], [0.461, 6.236, 6.593], [8.623, 1.553, 6.423], [9.111, 2.686, 3.767], [9.455, 8.081, 0.683], [3.193, 9.055, 4.98], [1.498, 1.061, 4.845], [4.076, 4.514, 2.076], [1.679, 3.699, 2.082], [2.959, 2.538, 7.287], [4.869, 3.205, 9.084], [1.682, 0.347, 1.527], [6.149, 4.466, 4.391], [3.904, 2.009, 4.005], [4.334, 5.253, 6.456]], "O": [[0.926, 5.299, 7.995], [7.559, 3.388, 4.114], [8.111, 8.156, 9.463], [1.402, 2.25, 8.203], [5.345, 0.986, 3.178], [8.997, 0.16, 7.462], [7.127, 6.534, 3.997], [8.742, 6.603, 6.292], [1.355, 2.012, 0.939], [6.998, 0.948, 5.727], [7.177, 6.425, 1.341], [5.435, 7.045, 9.149], [8.285, 3.066, 7.172], [3.784, 6.743, 7.113], [1.897, 9.756, 6.01], [3.248, 3.019, 2.676], [0.31, 6.608, 0.392], [5.269, 2.935, 4.652], [4.075, 3.906, 7.58], [3.921, 1.69, 8.642], [9.131, 2.844, 9.576], [5.945, 0.064, 8.016], [3.38, 9.961, 1.123], [9.869, 1.884, 5.204], [7.044, 8.344, 6.373], [0.682, 0.381, 3.084], [5.432, 5.252, 2.893], [1.412, 4.259, 0.258], [3.633, 5.104, 4.899], [4.434, 4.119, 0.468], [6.056, 5.324, 5.987], [4.735, 9.441, 5.687], [9.132, 9.104, 4.83], [3.487, 8.822, 8.641], [7.68, 5.156, 8.849], [2.804, 6.467, 9.543], [5.381, 8.046, 2.553], [2.719, 2.275, 5.564], [0.627, 9.449, 0.315], [0.241, 3.559, 2.905], [1.145, 5.827, 5.06], [2.496, 5.366, 2.603], [0.524, 7.901, 7.278], [2.886, 7.578, 4.156], [8.192, 1.137, 3.269], [8.755, 8.739, 2.151], [2.961, 0.485, 3.848], [5.814, 0.098, 0.559], [6.584, 2.72, 9.112]], "Si": [[0.798, 2.818, 9.608], [1.337, 5.783, 9.475], [6.295, 6.725, 2.621], [9.135, 9.713, 3.357], [7.901, 3.593, 8.643], [3.933, 7.225, 8.634], [2.489, 6.012, 4.196], [6.092, 9.683, 6.444]], "Y": [[1.393, 9.589, 8.123], [7.617, 0.347, 9.433]]}}, "run_times": ["a learned potential's quench at 7 K/ps in LAMMPS, 4 melts to a run, 4 runs (398 to 403 atoms): 2,782 to 4,896 s each on 4 vCPUs (AMD EPYC, Intel Xeon).", "a learned potential's quench of 6 small cells in LAMMPS (79 atoms): 224 s on 4 vCPUs (AMD EPYC).", "r²SCAN relaxation, 6 runs (79 to 82 atoms): 22 to 42 s each on 16 vCPUs (AMD EPYC).", "r²SCAN single point, 6 runs (79 to 82 atoms): 5 to 12 s each on 16 vCPUs (AMD EPYC).", "HSE06 single point, 6 runs (79 to 82 atoms): 18 to 23 s each on 16 vCPUs (AMD EPYC)."]}